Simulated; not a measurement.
{"reaction": "Cu(acac)2 + (CH3)2NNH2 → Cu(CH3N(CH3)NH)(acac) + Hacac", "what": "Protolysis in the gas: the CH3N(CH3)NH of (CH3)2NNH2 takes the place of acac on Cu, and that leaves with its H.", "abbreviations": {"Hacac": "acetylacetone (enol), C5H8O2", "acac": "acetylacetonate, C5H7O2"}, "about": "One reaction of two uncharged molecules in the gas. The first is a precursor for atomic layer or chemical vapour deposition, a fragment of one or the product of its earlier exchanges, and the other a co-reactant, etchant, by-product or radical that it may meet. Such reactions run where doses overlap, and are only analogues of those on a surface. The reaction was listed by rule, so the same pair may react faster in another way, and its molecules may never have been made. Each is taken as a monomer, though some, such as BH3 and many of Al's, dimerise. Formulas show which atoms are joined, and no multiple bonds.", "method": {"program": "PySCF 2.15.1, in Gaussian basis sets with density fitting. Elements beyond Kr have scalar-relativistic core potentials, and lighter ones no relativity.", "search": "The learned potential OrbMol-v2 searched each molecule's shapes, conformers and spins. It sought the path from random guesses with the bonds half made, and by drawing the free molecules together, and followed each saddle down on both sides. Isomers of one complex are taken to interconvert freely.", "structures": "The lowest few forms of each molecule and the lowest path's saddles were relaxed in ωB97X-D3(BJ), in def2-TZVP with def2-SVP on C and H. So were that path's intermediates, and the reactants' complex and the deepest one where the potential binds them by over 34 kJ/mol, in one whole spin. That functional also gave the harmonic vibrations (by finite differences), the dipoles, the Mayer bond orders and the Hirshfeld charges, whose free atoms are spherical, spin-restricted Hartree–Fock ones.", "energies": "Single points on those structures in def2-TZVPD, with no counterpoise correction. ωB97M-V is the main method, and each molecule has the spin that is lowest in it. Open shells are unrestricted, and so is a singlet saddle, pair's complex or molecule with a partly filled d shell, where ωB97X-D3(BJ) finds that lower. Those states were tested for stability only in that functional, from which the others start. The d⁰ molecules of Cr, Ru and Os were tested too, unless a doubt says otherwise, but are taken as open shells only where all four functionals prefer that by 8 kJ/mol or more, since exact exchange favours it. Other singlet molecules are restricted and untested. r²SCAN has no exact exchange, and usually puts barriers too low. Spin–orbit coupling is left out, but for the levels of free O, OH and halogen atoms, which are from separate first-order PBE0 runs in our DFT code.", "thermal_terms": "Ideal gases at 1 bar, of rigid rotors with unscaled harmonic vibrations, each in one conformer. The entropy of modes under about 100 cm⁻¹ is damped by Grimme's formula. All the methods share these terms.", "rates": "Transition-state theory from the free reactants over each saddle, with Eckart's tunnelling. That is in series with their meeting, as hard spheres 5 Å across, and with the products' parting, by detailed balance with such a meeting (or for a single product, with its falling apart at kT/h). They're forward rates, in the limit of high pressure, with any complex in a steady state. An error of 10 kJ/mol changes one eightfold at 300 °C. The shared entropies' error can be tenfold too, and isn't in the spread."}, "known_errors": ["Against measurements on small molecules, ωB97M-V missed three of our five marks. Its reaction enthalpies are off by 7 kJ/mol on average (8%) in 27 cases with no transition metal, which passed, and by 20 (24%) in 14 with one, which missed. Its 16 rates of abstraction are off threefold on average, which passed. Its 12 other rates are off twentyfold, and their changes between like cases by 106%, which missed. The worst are its only two of transition metals: Ti(NMe2)4 with NH3 is ten million times too slow, for no known reason, and Fe(CO)4 with H2, which changes spin, 20,000 times too fast. Its 20 activation energies are off by 7 kJ/mol (42%), which missed. In that order CCSD(T), which lacks that Ti case, is off by 6%, 16%, elevenfold, eightfold and 21%. Four more cases have no calculated rate. Nearly all the rates are of silanes and germanes, and none is of Mo, W, Ru, Rh or Ir, nor of an exchange between centres, a silylation, an addition to an oxo or a transfer of O.", "In 47 random cases with a rate, most of them small, a separate search from other random starts gave one over ten times higher in 1 (2%), by 300,000 times, and over ten times lower in 2.", "DFT refines only the potential's lowest saddle for a stage, unless that fails. "], "molecules": {"Cu(acac)2": {"spin": "doublet", "reacting_bonds": ["Cu–O 1.92 Å, order 0.58; summed over that group's 2 donor atoms, 1.16"], "charges_e": ["Cu +0.65"], "dipole_D": 0.0, "symmetry_number": 4}, "(CH3)2NNH2": {"spin": "singlet", "reacting_bonds": ["H–N 1.01 Å, order 0.99"], "dipole_D": 1.7, "symmetry_number": 1}, "Cu(CH3N(CH3)NH)(acac)": {"spin": "doublet", "reacting_bonds": ["Cu–N 1.90 Å, order 0.63; summed over that group's 2 donor atoms, 0.66"], "charges_e": ["Cu +0.32"], "dipole_D": 5.28, "symmetry_number": 1}, "Hacac": {"spin": "singlet", "reacting_bonds": ["H–O 1.01 Å, order 0.86"], "dipole_D": 3.23, "symmetry_number": 1}}, "reaction_enthalpy_at_298_K_kJ_mol": {"ωB97M-V": 68.2, "PW6B95-D3(BJ)": 66.1, "PBE0-D3(BJ)": 64.5, "r²SCAN-D4": 72.5, "range": "8.0 kJ/mol, 12% of their mean size", "signs": "agree"}, "of_which_zero_point_kJ_mol": -4.3, "reaction_entropy_at_298_K_J_mol_K": 43.1, "ωB97M-V_reaction_free_energy_at_1_bar_kJ_mol": {"100 °C": 52.4, "200 °C": 48.4, "300 °C": 44.5, "400 °C": 40.7}, "paths": [{"whole_spin": "doublet", "tries": 208, "path": "The lowest found. A lower one may exist.", "stages": [{"saddle_between": "the reactants' complex and the products' complex, by descents on the potential, whose saddle is like this one", "imaginary_mode_cm-1": "489i", "enthalpy_over_the_free_reactants_at_298_K_kJ_mol": {"ωB97M-V": 41.8, "PW6B95-D3(BJ)": 44.4, "PBE0-D3(BJ)": 34.4, "r²SCAN-D4": 27.7, "range": "16.7 kJ/mol, 45% of their mean size", "signs": "agree"}, "of_which_zero_point_kJ_mol": -9.2, "entropy_at_298_K_J_mol_K": -174.3, "parting": ["Cu–O 2.27 Å, order 0.16", "H–N 1.37 Å, order 0.36"], "forming": ["Cu–N 1.95 Å, order 0.58; summed over that group's 2 donor atoms, 1.02", "H–O 1.13 Å, order 0.68"], "charge_on_the_first_reactants_atoms_e": -0.14, "spin_on_them": 0.65, "structure_Å": "Cu 0.00 0.00 0.00; C -3.30 -2.36 1.13; H -2.74 -3.31 1.22; H -4.27 -2.56 0.65; H -3.46 -1.98 2.14; C -2.45 -1.37 0.36; O -1.33 -1.10 0.88; C -2.96 -0.83 -0.84; H -3.95 -1.17 -1.17; C -2.32 0.14 -1.64; C -3.01 0.65 -2.88; H -3.09 1.75 -2.82; H -2.39 0.42 -3.76; H -4.01 0.22 -3.02; O -1.17 0.64 -1.42; C 4.14 0.45 -3.90; H 5.13 0.07 -3.59; H 3.92 0.10 -4.91; H 4.21 1.55 -3.90; C 3.11 0.01 -2.89; O 3.39 0.40 -1.68; C 2.02 -0.74 -3.31; H 1.92 -0.88 -4.39; C 1.08 -1.43 -2.48; C -0.04 -2.18 -3.19; H 0.30 -3.21 -3.39; H -0.31 -1.72 -4.15; H -0.92 -2.23 -2.53; O 1.15 -1.52 -1.24; C 1.36 1.06 2.43; H 2.26 1.65 2.68; H 0.50 1.73 2.26; H 1.12 0.39 3.27; N 1.58 0.25 1.23; C 2.65 -0.73 1.38; H 2.72 -1.32 0.46; H 2.41 -1.40 2.22; H 3.62 -0.23 1.58; N 1.67 1.00 0.03; H 1.68 2.00 0.24; H 2.56 0.56 -0.92"}], "lowest_complexes_found": [{"what": "the reactants' complex", "enthalpy_over_the_free_reactants_at_298_K_kJ_mol": {"ωB97M-V": -59.9, "PW6B95-D3(BJ)": -52.6, "PBE0-D3(BJ)": -52.3, "r²SCAN-D4": -54.5, "range": "7.6 kJ/mol, 14% of their mean size", "signs": "agree"}, "entropy_at_298_K_J_mol_K": -172.7, "parting": ["Cu–O 1.95 Å, order 0.55; summed over that group's 2 donor atoms, 1.07", "H–N 1.02 Å, order 0.99"], "forming": ["Cu–N 2.37 Å, order 0.15", "H–O 2.35 Å, order 0.00"], "charge_on_the_first_reactants_atoms_e": -0.04, "spin_on_them": 1.0}]}], "rates": {"°C": [100, 200, 300, 400], "log10_rate_constant_cm3_per_molecule_and_s": {"ωB97M-V": [-21.5, -20.2, -19.3, -18.6], "PW6B95-D3(BJ)": [-21.9, -20.4, -19.5, -18.8], "PBE0-D3(BJ)": [-20.4, -19.3, -18.6, -18.0], "r²SCAN-D4": [-19.5, -18.6, -18.0, -17.5], "range": [2.4, 1.8, 1.5, 1.3]}, "ωB97M-V_log10_chance_per_collision": [-12.0, -10.7, -9.9, -9.2], "ωB97M-V_limited_at_300_°C_by": "a saddle", "ωB97M-V_tunnelling_factor_at_the_highest_saddle": [1.0, 1.0, 1.0, 1.0]}, "run_times": ["search over shapes, conformers and spins, with the learned potential OrbMol-v2, 2 runs (26 to 29 atoms): 70 to 104 s each on 16 vCPUs (AMD EPYC, Intel Xeon).", "ωB97X-D3(BJ) relaxations and vibrations, and single points in four functionals, in PySCF, 2 runs (26 to 29 atoms): 4,818 to 5,651 s each on 16 vCPUs (AMD EPYC).", "search over shapes, conformers and spins, with the learned potential OrbMol-v2, 2 runs (12 to 15 atoms): 20 to 67 s each on 4 vCPUs (AMD EPYC, Intel Xeon).", "ωB97X-D3(BJ) relaxations and vibrations, and single points in four functionals, in PySCF (12 atoms): 291 s on 4 vCPUs (AMD EPYC).", "ωB97X-D3(BJ) relaxations and vibrations, and single points in four functionals, in PySCF (15 atoms): 399 s on 8 vCPUs (AMD EPYC).", "search for a reaction's path, with the learned potential OrbMol-v2, 2 runs (41 atoms): 4,190 to 4,244 s each on 16 vCPUs (AMD EPYC).", "ωB97X-D3(BJ) saddle search and vibrations, and single points in four functionals, in PySCF (41 atoms): 29,664 s on 32 vCPUs (Intel Xeon).", "ωB97X-D3(BJ) relaxation of a complex, its vibrations, and single points in four functionals, in PySCF (41 atoms): 19,115 s on 32 vCPUs (AMD EPYC)."]}